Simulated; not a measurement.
{"formula": "KMo2O2F9", "space_group": "P2/c", "property": "effective masses", "method": {"name": "r²SCAN+rVV10 without spin–orbit coupling or phonons, as the bare bands' conductivity masses, averaged over each edge's carriers at 300 K", "program": "The DFT code and BoltzTraP2 26.3.1"}, "notes": ["The layers lie in the ab plane.", "A carrier's mass is the harmonic mean over directions.", "The distance to the next band is the least at one k-point, among the states within 0.1 eV of the edge.", "A density-of-states mass gives the effective density of states at 300 K, and can lie under the conductivity mass where a band isn't parabolic.", "Values are capped at 50 mₑ. A heavier mass is only rough, and the interpolation's noise can make it far too light.", "Coordinates of k are in the reciprocal axes of the conventional cell.", "The remaining notes are on the crystal's structure and ground state.", "In a wide-gap oxide of Ti, V, Nb, Ta, Mo or W, the gap in r²SCAN+rVV10 is typically 0 to 15% below the measured edge of absorption, by our tests."], "caution": "Some of these results are doubtful; see the notes after them.", "values": {"electron_mass_mₑ": 21, "electron_masses_by_direction_mₑ": {"at 2° from a": 9.4, "along b": 30, "at 2° from the normal to the ab plane": "over 50"}, "electron_mass_within_layers_mₑ": 14, "electron_density_of_states_mass_mₑ": 17, "effective_density_of_conduction_states_at_300_K_per_cm3": 1.7e+21, "conduction_bottom_at": "zone-boundary point k = (0, 0.5, 0)", "distance_to_the_next_conduction_band_eV": 0.0, "hole_mass_mₑ": 15, "hole_masses_by_direction_mₑ": {"at 3° from a": 10, "along b": 16, "at 3° from the normal to the ab plane": 22}, "hole_mass_within_layers_mₑ": 13, "hole_density_of_states_mass_mₑ": 11, "effective_density_of_valence_states_at_300_K_per_cm3": 8.9e+20, "valence_top_at": "zone-boundary point k = (0, 0.5, 0)", "distance_to_the_next_valence_band_eV": 0.0}, "structure": {"cell": {"a": 5.377, "b": 4.974, "c": 14.894, "beta": 105.19}, "sites": [["K", "2e", 0, 0.1536, 0.25], ["Mo", "4g", 0.36, 0.264, 0.6098], ["O", "4g", 0.251, 0.3918, 0.504], ["F", "2f", 0.5, 0.9012, 0.25], ["F", "4g", 0.1058, 0.3888, 0.6647], ["F", "4g", 0.1832, 0.0624, 0.0938], ["F", "4g", 0.3499, 0.0827, 0.9042], ["F", "4g", 0.4301, 0.4525, 0.3345]], "relaxed_in": "r²SCAN+rVV10", "starting_structure": "a guess, made by putting other elements into another crystal's structure, and relaxing or resizing it with learned potentials"}, "ground_state": {"method": "r²SCAN+rVV10", "program": "dft", "energy_above_hull_meV_per_atom": 0, "magnetic_order": "none"}, "notes_on_the_results": {"notes": ["Electrons, whose edge lies at the zone-boundary point k = (0, 0.5, 0): 9.37 mₑ at 2° from a, 29.6 along b and 230 at 2° from the normal to the ab plane, with a harmonic mean of 20.7. Within the layers the mass runs from 9.39 mₑ along a to 29.6 along b, with a harmonic mean of 14.2. Their density-of-states mass, with all bands and valleys, is 16.8 mₑ. At the edge's own wavevector, the next band lies 0.02 eV higher. Among the states within 0.1 eV of the edge, that vertical distance falls to zero."], "on_the_method": {"known_error": "We have no test on bands as narrow as its electrons' and holes', whose masses depend strongly on the functional, and whose real carriers often hop as small polarons."}}, "run_times": {"this_property": ["r²SCAN+rVV10 single point with band energies, 4 runs (28 atoms, 32 k-points): from 20 s (bands at 45 k-points) to 72 s (bands at 320 k-points) on 16 vCPUs (Intel Xeon), summing to 3.0 min.", "BoltzTraP2, band interpolation and Boltzmann transport (28 atoms, 14 bands, 262 irreducible k-points): 6 s on 4 vCPUs (Intel Xeon).", "Together these used 48 vCPU-minutes."]}}